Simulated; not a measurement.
{"formula": "FrMnSe2", "space_group": "C2/c", "property": "magnetic ground state among collinear orders", "method": {"name": "r²SCAN+rVV10", "program": "dft", "known_error": "On insulators without a U in our tests, it told rightly whether a magnet has a net moment or is an antiferromagnet in 124 of 135, missed measured ordered moments by 0.4 μB on average, and gave an order to 9 of 22 that really have none."}, "notes": ["The moments are spins alone, and a site's is that within a sphere whose radius is about 0.4 of its atom's shortest bond.", "The values with spin–orbit coupling rest on a further run, with no atom moved and the spins started along c. All the others leave it out.", "Nearly all the compounds of Fr from which the hull is built are copies of like elements' compounds, so a missing competing phase is likelier than usual.", "Without a U, the gap in r²SCAN+rVV10 of a compound with moments on an open d shell can be several times too narrow."], "caution": "Some of these results are doubtful; see the notes after them.", "values": {"magnetic_order": "antiferromagnetic", "kind_of_order_is_decided_in_this_method": true, "net_moment_μB_per_formula_unit": 0.0, "site_moments_μB": {"Mn": [3.5, -3.5]}, "with_spin_orbit": {"sizes_of_spin_moments_μB": {"Mn": 3.5}}, "without_it_on_the_same_k_points": {"sizes_of_spin_moments_μB": {"Mn": 3.5}}, "list_of_orders": [{"order": "the ground state's order (spins opposed in all of the Mn–Mn pairs at 3.14 Å, none at 6.28 Å and half at 7.63 Å)", "energy_meV_per_magnetic_atom": -137}, {"order": "spins opposed in all of the Mn–Mn pairs at 3.14 Å, half at 6.28 Å and all at 7.63 Å", "energy_meV_per_magnetic_atom": -135}, {"order": "spins opposed in all of the Mn–Mn pairs at 3.14 Å, half at 6.28 Å and none at 7.63 Å", "energy_meV_per_magnetic_atom": -135}, {"order": "spins opposed in half of the Mn–Mn pairs at 3.14 Å, 3/4 at 6.28 Å and half at 7.63 Å", "energy_meV_per_magnetic_atom": -42}, {"order": "parallel spins", "energy_meV_per_magnetic_atom": 0}]}, "structure": {"cell": {"a": 6.992, "b": 13.572, "c": 6.278, "beta": 116.19}, "sites": [["Fr", "4e", 0, 0.1429, 0.25], ["Mn", "4e", 0, 0.5004, 0.25], ["Se", "8f", 0.1446, 0.3846, 0.0723]], "relaxed_in": "r²SCAN+rVV10", "starting_structure": "a guess, made by putting other elements into a known structure and scaling its cell"}, "ground_state": {"method": "r²SCAN+rVV10", "program": "dft", "energy_above_hull_meV_per_atom": 55}, "notes_on_the_results": {"notes": ["By their coarse meshes of k-points, the list's energies can be several meV off.", "The crystal's relaxation moved far from the starting structure.", "Spins are opposed in all of the Mn–Mn pairs at 3.14 Å. The spins form alternating (1 1 −2) layers, 3.1 Å apart.", "This is the lowest state found from 23 collinear starts. The list's distances and energies, per Mn, are from rougher runs with fewer k-points, on one structure close to the final one. With the two compared states relaxed and with the full k-points, this state lies 99 meV per Mn below parallel spins. The list leaves out further states, from +7.3 up. In the list, the state at 0 is a metal."]}}